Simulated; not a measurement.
{"material": "amorphous As₁₆Si₈Te₇₆", "family": "chalcogenide glasses", "design": {"Ge": 0, "As": 16, "Sb": 0, "Si": 8, "Ga": 0, "chalcogens": {"Te": 100}}, "nominal_atomic_percent": {"As": 16, "Si": 8, "Te": 76.0}, "method": "One small cell of this glass, which a learned potential quenched from the melt. r²SCAN-D3 in the DFT code relaxed the atoms without spin, in a cell whose volume the potential had set, and HSE06 was run on the result. A gap lies between a cell's highest filled and lowest empty levels at Γ. The gap without tail states leaves about four orbitals per hundred atoms out of each band. The formation energy is from the elements' crystals, with no correction. The quench is many orders of magnitude faster than any real melt's, and the glass has no hydrogen or pores, so a deposited film may be denser or lighter. This composition may crystallise or unmix when it is really melted. In tests r²SCAN-D3 lowered the potential's resting cells by 20 to 75 meV/atom, so the potential's structures are approximate.", "check_against_measurements": "None of these values has been checked against measurements.", "atoms_in_the_cell": {"As": 14, "Si": 6, "Te": 62}, "shows_crystalline_order": false, "formation_energy_ev_per_atom": 0.097, "r2scan_gap_ev": 0.454, "r2scan_gap_without_tail_states_ev": 0.931, "hse06_gap_ev": 0.724, "hse06_gap_without_tail_states_ev": 1.296, "relaxation": {"converged": true, "steps": 16, "energy_change_ev": -3.25, "largest_force_left_ev_per_angstrom": 0.049}, "structure_from_the_learned_potential": {"cubic_cell_side_angstrom": 14.156, "positions_angstrom": {"As": [[3.395, 6.363, 1.057], [1.242, 4.12, 4.262], [4.132, 0.471, 9.987], [1.107, 6.62, 3.883], [8.586, 7.929, 13.457], [1.815, 3.541, 1.897], [3.78, 13.985, 13.702], [4.684, 6.887, 13.138], [1.081, 9.503, 10.421], [3.622, 9.974, 13.352], [4.087, 2.524, 2.014], [7.338, 10.743, 8.225], [10.088, 6.916, 11.753], [7.272, 7.469, 4.703]], "Si": [[4.532, 12.0, 12.544], [1.32, 9.947, 12.769], [4.263, 6.373, 7.196], [8.588, 12.783, 7.856], [13.584, 6.783, 12.671], [0.662, 7.207, 6.163]], "Te": [[4.245, 12.499, 6.536], [12.859, 8.76, 6.637], [6.137, 10.49, 5.909], [10.236, 9.946, 14.066], [0.715, 1.159, 1.695], [12.955, 8.195, 10.663], [6.746, 8.607, 2.324], [6.097, 1.066, 13.241], [10.034, 13.703, 11.981], [2.883, 6.861, 11.191], [5.258, 4.305, 12.948], [0.102, 1.805, 9.193], [9.088, 3.645, 4.938], [7.975, 0.409, 9.537], [12.72, 6.518, 3.235], [5.51, 3.546, 9.479], [7.239, 13.77, 1.152], [4.131, 13.621, 4.018], [0.111, 5.209, 7.614], [1.238, 10.747, 4.23], [6.627, 1.784, 7.459], [11.502, 5.73, 13.618], [13.491, 2.053, 13.571], [8.205, 13.964, 5.662], [3.316, 11.041, 1.552], [0.353, 8.311, 0.314], [2.394, 1.105, 11.841], [11.433, 5.828, 7.462], [11.032, 12.253, 8.251], [8.187, 5.164, 11.097], [9.387, 11.724, 3.86], [11.005, 13.292, 0.46], [0.199, 11.134, 6.82], [0.131, 11.975, 10.151], [1.078, 4.945, 12.143], [4.302, 11.969, 10.04], [11.011, 1.873, 1.1], [12.853, 1.446, 6.804], [6.935, 11.51, 13.236], [8.275, 6.71, 7.843], [8.475, 1.982, 2.647], [12.802, 3.824, 3.862], [10.425, 11.216, 10.834], [2.747, 8.39, 6.948], [9.411, 9.244, 7.596], [11.78, 13.006, 4.409], [0.888, 0.722, 5.251], [5.759, 7.424, 8.96], [10.392, 3.329, 8.239], [11.644, 2.916, 10.726], [2.375, 0.511, 7.89], [10.381, 9.289, 2.599], [3.119, 4.293, 8.094], [5.488, 4.752, 1.68], [7.063, 9.127, 11.674], [0.139, 12.154, 12.968], [4.011, 8.449, 2.703], [9.172, 2.858, 12.259], [13.458, 11.838, 2.529], [4.589, 2.166, 4.571], [5.388, 5.594, 5.053], [9.196, 6.003, 3.556]]}}, "structure_relaxed_by_dft": {"cubic_cell_side_angstrom": 14.156, "positions_angstrom": {"As": [[3.017, 6.492, 1.046], [1.169, 3.537, 4.559], [4.171, 0.374, 9.778], [1.118, 6.132, 4.082], [8.843, 8.06, 13.607], [1.828, 3.377, 2.147], [4.094, 13.816, 13.671], [4.6, 6.815, 13.278], [1.246, 9.207, 10.378], [3.806, 9.915, 13.297], [4.175, 2.669, 2.293], [7.351, 11.029, 8.141], [10.197, 6.988, 11.874], [7.253, 7.749, 4.67]], "Si": [[4.766, 11.898, 12.379], [1.517, 9.869, 12.643], [4.194, 6.671, 7.14], [8.626, 13.073, 7.723], [13.676, 6.623, 12.766], [0.532, 6.982, 6.245]], "Te": [[3.932, 12.416, 6.443], [12.65, 8.525, 6.14], [6.094, 10.751, 5.821], [10.73, 9.812, 14.142], [1.143, 0.924, 1.589], [13.018, 8.171, 10.898], [6.48, 8.509, 2.126], [6.606, 0.611, 13.635], [10.69, 13.58, 11.763], [2.944, 6.425, 11.273], [5.133, 4.226, 13.478], [14.01, 1.01, 9.49], [8.96, 3.624, 4.683], [7.987, 0.645, 9.504], [12.926, 5.956, 3.015], [5.265, 3.558, 9.442], [7.154, 0.412, 2.191], [3.921, 13.795, 4.085], [0.023, 5.361, 8.138], [1.047, 10.87, 3.92], [6.647, 1.953, 7.394], [11.53, 5.728, 13.776], [13.841, 1.56, 13.462], [8.334, 0.089, 5.543], [3.243, 11.028, 1.426], [0.687, 8.198, 0.282], [2.767, 1.017, 11.901], [11.414, 5.973, 8.039], [11.072, 12.553, 8.201], [8.182, 5.44, 11.077], [9.255, 11.332, 3.767], [10.639, 13.228, 0.413], [13.957, 10.964, 6.367], [0.191, 11.639, 9.971], [1.09, 4.672, 12.353], [4.146, 11.815, 9.968], [11.357, 1.774, 0.574], [12.756, 1.697, 6.979], [7.204, 11.758, 12.974], [8.08, 7.072, 7.684], [8.514, 2.846, 2.029], [12.812, 3.198, 3.978], [10.001, 11.17, 10.402], [2.504, 8.496, 6.807], [9.463, 9.54, 7.646], [11.548, 13.169, 3.951], [0.238, 0.585, 5.019], [5.679, 7.714, 8.908], [10.274, 3.466, 8.423], [11.435, 2.963, 10.852], [2.248, 0.779, 8.006], [10.625, 9.239, 2.708], [3.223, 4.39, 7.797], [5.371, 5.012, 2.005], [7.36, 9.177, 11.764], [0.094, 11.932, 12.791], [3.796, 8.518, 2.741], [9.05, 3.242, 12.409], [13.191, 11.942, 2.124], [4.558, 2.252, 4.873], [5.588, 5.757, 5.211], [9.328, 6.251, 3.886]]}}, "run_times": ["a learned potential's quench at 0.5 K/ps in LAMMPS, 4 melts to a run, 4 runs (400 atoms): 4,935 to 6,932 s each on 4 vCPUs (AMD EPYC, Intel Xeon).", "a learned potential's quench of 6 small cells in LAMMPS (77 atoms): 183 s on 4 vCPUs (AMD EPYC).", "r²SCAN-D3 relaxation, 6 runs (77 to 82 atoms): 195 to 509 s each on 16 vCPUs (AMD EPYC, Intel Xeon).", "r²SCAN-D3 single point, 6 runs (77 to 82 atoms): 10 to 20 s each on 16 vCPUs (AMD EPYC, Intel Xeon).", "HSE06 single point, 6 runs (77 to 82 atoms): 38 to 60 s each on 16 vCPUs (AMD EPYC, Intel Xeon)."]}